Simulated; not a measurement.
{"material": "I-42d SiO₂(001) on Fm-3m KCl(100)", "family": "junctions of semiconductors and insulators", "design": {"substrate": "KCl", "film": "SiO2 I-42d", "fit": 1}, "method": "One abrupt interface between two stoichiometric slabs in vacuum, at 0 K, with the film strained to the substrate. Indices are on the axes of each space group's standard setting. Each crystal was relaxed beforehand in r²SCAN+rVV10 in VASP. The learned potential PET-MAD ranked its faces and endings, and with D3 chose the arrangement, and but for magnetic metals and some other magnets set the film's thinning and inner displacements and each slab's far face, which DFT holds as they are. r²SCAN+rVV10 in our DFT code (PAW, 480 eV, dipole correction) relaxed up to 6 Å on each side of the interface, and the same atoms of each slab alone, for up to three pairs of endings. The values are those of the pair with the highest work of separation less the cost of its two cuts, which is the potential's less what the bare slabs gain in DFT. That pair's bare film is then compared, by its shape, with a table, made once beforehand, of the substrates that this library's calculations relaxed for the same cut of its face. Here the most like of them lies clearly above the lowest in a cell that tiles this one, of those with no more paired anions. So the film is also started from that lowest slab, strained to fit, and relaxed and run in the same way as the search's. It ends 0.48 J/m² lower, so the work of separation, the film's bare levels and the dipole are that film's. The field that carries the film's band edges to the interface in the joined cell is still fitted with the search's own film. Band edges are those of the unstrained bulk crystals in HSE06, plus any spin–orbit shift, lined up by the atoms' potentials in each slab's middle, and followed to the interface along any field there.", "check_against_measurements": {"summary": "The valence offsets were compared with published measurements on 103 pairs, whatever face was measured, and the conduction offsets on 40, many of them derived from measured gaps. They were 0.91 and 0.93 eV off (root mean square). Half of the valence offsets were within 0.38 eV, but 19 missed by over 1 eV, and the worst by 3.9 eV. Sorted afterwards, those with a face that is said to be made neutral by a partly filled plane, or with a warning of a field, did no better than predicting no change, and those with a gap of over 6 eV were about 1.2 eV off. The work and the dipole are unchecked. About a fifth of the library was added after this comparison: most of its magnets, ordered alloys and semimetals, every crystal of over 24 atoms, and those with Pr, Nd or a noble gas.", "properties": {"valence offset": {"bar": "missed, with a mean error in a change of 0.92 eV, against a bar of 0.35 and 1.76 for predicting no change", "least_change_taken_as_resolved": "0.95 eV"}, "conduction offset": {"bar": "missed, with a mean error in a change of 0.70 eV, against a bar of 0.35 and 1.42 for predicting no change", "least_change_taken_as_resolved": "0.95 eV"}}}, "known_limit": "Our DFT code often warns that a k-mesh, which is shifted off Γ, lacks the crystal's symmetry. For 107 bulk crystals with that warning, the HSE06 gaps were within 0.1 eV of VASP's. Its effect on the slabs is untested.", "warnings": ["Nothing tests how far the two crystals would react in time, or whether this interface could be grown. Other faces, endings or oxygen contents can give very different values."], "caution": "Some of these results are doubtful; see the notes after them.", "substrate": {"formula": "KCl", "space_group": "Fm-3m", "lattice_lengths_A": [6.24, 6.24, 6.24], "face": "(100)", "cells_in_the_ending": 1, "outer_planes_before_relaxing": "KCl, KCl at 3.1 Å", "on_the_relaxed_bare_face": "each element's outermost atom lies at a depth of 0.0 Å for Cl and 0.0 Å for K", "hse06_gap_eV": 6.59, "r2scan_rvv10_gap_without_spin_orbit_coupling_eV": 5.81, "spin_orbit_coupling_included": false, "bare_ionisation_energy_eV": 7.09, "bare_electron_affinity_eV": 0.5}, "film": {"formula": "SiO2", "space_group": "I-42d", "lattice_lengths_A": [4.886, 4.886, 7.298], "face": "(001)", "cells_in_the_ending": 1, "outer_planes_before_relaxing": "O, Si at 0.9 Å, O₂ at 1.8 Å, Si at 2.7 Å (the cut goes through a plane of O₂, and leaves it partly filled, with O)", "on_the_relaxed_bare_face": "each element's outermost atom lies at a depth of 0.0 Å for O and 1.1 Å for Si", "note": "The lattice lengths are the unstrained crystal's, and the bare levels the strained film's.", "hse06_gap_eV": 7.83, "r2scan_rvv10_gap_without_spin_orbit_coupling_eV": 6.53, "spin_orbit_coupling_included": false, "bare_ionisation_energy_eV": 9.83, "bare_electron_affinity_eV": 2.0}, "fit": "4 cells of SiO₂(001) on 5 of KCl(100), with [100] along [01-3], in 97.4 Å² and 180 atoms; the film is strained by +1.0% and +1.0% in the plane and −0.8% along its normal", "values": {"valence_offset_eV": null, "conduction_offset_eV": null, "work_of_separation_J_per_m2": null, "shortest_distance_across_A": 2.08, "interface_dipole_eV": null, "alignment": null}, "standard_errors": {}, "definitions": {"valence_offset_eV": "The film's valence edge less the substrate's.", "conduction_offset_eV": "The film's conduction edge less the substrate's.", "work_of_separation_J_per_m2": "The energy to part the interface into two relaxed slabs, with the film still strained.", "shortest_distance_across_A": "The shortest distance between an atom of the substrate and one of the film.", "interface_dipole_eV": "How far joining raises the film's levels against the substrate's, from where a common vacuum level puts them."}, "search": ["KCl ends, before relaxing and in one cell of its face, in KCl, KCl at 3.1 Å", "SiO₂ ends, before relaxing and in one cell of its face, in O, Si at 0.9 Å, O₂ at 1.8 Å, Si at 2.7 Å (the cut goes through a plane of O₂, and leaves it partly filled, with O)"], "other_endings": [], "bonding": "shortest distance across 2.08 Å (Si–Cl, the film's atom first); contacts within 1.17 times their covalent radii and 0.7 Å of both atoms' shortest: Si–Cl 2.1 per nm² at 2.08–2.10 Å, O–K 4.1 per nm² at 2.48–2.57 Å", "structure": {"cell_A": [[4.413, 8.825, 0.0], [-8.825, 4.413, 0.0], [0.0, 0.0, 50.4]], "symbols": "K Cl K Cl K Cl K Cl K Cl K Cl K Cl K Cl K Cl K Cl K Cl K Cl K Cl K Cl K Cl K Cl K Cl K Cl K Cl K Cl K Cl K Cl K Cl K Cl K Cl K Cl K Cl K Cl K Cl K Cl O Si O O Si O O Si O O Si O O Si O O Si O O Si O O Si O O Si O O Si O O Si O O Si O O Si O O Si O O Si O O Si O O Si O O Si O O Si O O Si O O Si O O Si O O Si O O Si O O Si O O Si O O Si O O Si O O Si O O Si O O Si O O Si O O Si O O Si O O Si O O Si O O Si O O Si O O Si O O Si O", "substrate_atoms": 60, "positions_from_the_learned_potential_A": [[-2.21, 6.62, 7.27], [-4.42, 4.41, 7.25], [-4.41, 4.42, 10.37], [-2.2, 6.62, 10.37], [-2.21, 6.62, 13.49], [-4.41, 4.41, 13.49], [-4.41, 4.41, 16.61], [-2.21, 6.62, 16.61], [-2.18, 6.49, 19.69], [-4.43, 4.31, 19.59], [-4.11, 5.57, 25.0], [-2.33, 6.02, 22.59], [-2.21, 11.03, 7.27], [-4.42, 8.83, 7.25], [-4.41, 8.83, 10.37], [-2.2, 11.03, 10.37], [-2.21, 11.03, 13.49], [-4.41, 8.83, 13.49], [-4.41, 8.83, 16.61], [-2.21, 11.03, 16.61], [-2.18, 11.03, 19.64], [-4.31, 8.8, 19.69], [-4.4, 8.46, 22.83], [-2.19, 11.83, 24.73], [-6.62, 6.62, 7.27], [-0.0, 0.0, 7.25], [-8.82, 4.42, 10.37], [-6.62, 6.62, 10.37], [-6.62, 6.62, 13.49], [-0.0, 0.0, 13.49], [0.0, 0.0, 16.61], [-6.62, 6.62, 16.61], [-6.52, 6.55, 19.83], [-0.0, 0.01, 19.79], [-4.41, 13.23, 23.04], [-6.64, 6.39, 22.92], [2.21, 6.62, 7.27], [-0.0, 4.41, 7.25], [0.01, 4.42, 10.37], [2.21, 6.62, 10.37], [2.21, 6.62, 13.49], [0.0, 4.41, 13.49], [-0.0, 4.41, 16.61], [2.21, 6.62, 16.61], [2.23, 6.57, 19.7], [0.07, 4.31, 19.78], [0.36, 4.43, 23.19], [2.63, 6.53, 22.62], [-2.21, 2.21, 7.27], [-0.0, 8.83, 7.25], [0.01, 8.83, 10.37], [-2.2, 2.21, 10.37], [-2.21, 2.21, 13.49], [0.0, 8.83, 13.49], [-0.0, 8.83, 16.61], [-2.21, 2.21, 16.61], [-2.22, 2.23, 19.73], [-0.0, 8.81, 19.91], [-0.07, 7.9, 23.33], [-2.55, 1.45, 24.42], [3.17, 7.69, 43.15], [4.12, 8.5, 42.3], [-3.21, 12.51, 41.92], [1.55, 5.42, 41.47], [0.16, 5.91, 40.8], [-4.14, 9.6, 40.19], [2.05, 9.26, 39.63], [1.0, 8.2, 39.0], [1.75, 7.12, 38.08], [-4.46, 11.27, 38.14], [3.09, 6.98, 37.18], [3.18, 8.31, 36.27], [-5.83, 10.06, 36.27], [-0.22, 0.36, 35.37], [-3.76, 12.58, 34.46], [1.11, 5.79, 34.46], [-0.22, 5.88, 33.56], [-4.55, 9.42, 32.65], [1.89, 8.95, 32.65], [0.88, 8.08, 31.75], [1.75, 7.1, 30.83], [-4.41, 11.36, 30.91], [3.11, 6.9, 29.99], [3.23, 8.09, 28.92], [-5.78, 9.87, 29.3], [-0.51, 0.38, 27.99], [-4.09, 12.97, 26.74], [1.11, 6.09, 27.65], [0.16, 6.69, 26.47], [0.66, 8.32, 26.36], [0.96, 3.28, 43.15], [1.92, 4.09, 42.3], [-5.41, 8.1, 41.92], [-0.65, 1.01, 41.47], [-2.05, 1.5, 40.8], [-6.34, 5.19, 40.19], [-0.16, 4.84, 39.63], [-1.2, 3.79, 39.0], [-0.45, 2.7, 38.08], [-6.66, 6.86, 38.14], [0.88, 2.57, 37.18], [0.97, 3.9, 36.27], [-8.03, 5.64, 36.27], [1.98, 4.77, 35.37], [-5.97, 8.17, 34.46], [-1.1, 1.37, 34.46], [-2.43, 1.46, 33.56], [-6.75, 5.0, 32.65], [-0.31, 4.54, 32.65], [-1.33, 3.67, 31.75], [-0.43, 2.7, 30.81], [-6.66, 6.76, 30.75], [0.84, 2.54, 29.84], [1.07, 3.79, 28.84], [0.49, 1.29, 28.85], [2.04, 4.88, 28.15], [-5.85, 8.68, 26.99], [-1.74, 1.16, 27.26], [1.34, 9.75, 26.39], [0.23, 6.03, 25.06], [-1.24, 9.9, 43.15], [-0.29, 10.71, 42.3], [1.21, 10.31, 41.92], [-2.86, 7.63, 41.47], [-4.25, 8.11, 40.8], [0.27, 7.39, 40.19], [-2.37, 11.46, 39.63], [-3.41, 10.41, 39.0], [-2.66, 9.32, 38.08], [-0.05, 9.06, 38.14], [-1.32, 9.18, 37.18], [-1.24, 10.52, 36.27], [-1.42, 7.85, 36.27], [-4.63, 2.57, 35.37], [0.65, 10.38, 34.46], [-3.3, 7.99, 34.46], [-4.63, 8.08, 33.56], [-0.13, 7.21, 32.65], [-2.52, 11.16, 32.65], [-3.53, 10.29, 31.75], [-2.68, 9.34, 30.79], [-0.02, 9.09, 30.89], [-1.35, 8.91, 30.0], [-1.1, 9.83, 28.7], [-1.54, 7.38, 29.55], [-0.54, 11.22, 28.14], [-4.11, 2.09, 26.79], [-3.49, 8.04, 27.91], [-4.24, 8.74, 26.64], [-3.77, 10.34, 26.79], [-3.45, 5.49, 43.15], [-2.5, 6.3, 42.3], [-1.0, 5.89, 41.92], [-5.06, 3.22, 41.47], [-6.46, 3.7, 40.8], [-1.93, 2.98, 40.19], [-4.57, 7.05, 39.63], [-5.61, 6.0, 39.0], [-4.87, 4.91, 38.08], [-2.25, 4.65, 38.14], [-3.53, 4.77, 37.18], [-3.44, 6.11, 36.27], [-3.62, 3.44, 36.27], [-2.43, 6.98, 35.37], [-1.56, 5.97, 34.46], [-5.51, 3.58, 34.46], [-6.84, 3.67, 33.56], [-2.34, 2.8, 32.65], [-4.72, 6.75, 32.65], [-5.74, 5.88, 31.75], [-4.82, 4.97, 30.78], [-2.25, 4.55, 30.76], [-3.57, 4.58, 29.85], [-3.24, 5.56, 28.6], [-4.0, 3.15, 29.19], [-2.4, 6.92, 28.25], [-1.38, 6.69, 27.04], [-6.25, 3.25, 27.65], [-3.05, 11.74, 26.64], [-3.9, 8.11, 25.26]], "relaxed_positions_A": [[-2.21, 6.62, 7.27], [-4.42, 4.41, 7.25], [-4.41, 4.42, 10.37], [-2.2, 6.62, 10.37], [-2.21, 6.62, 13.49], [-4.41, 4.41, 13.49], [-4.41, 4.41, 16.61], [-2.21, 6.62, 16.61], [-2.19, 6.47, 19.69], [-4.43, 4.29, 19.61], [-4.1, 5.65, 25.01], [-2.35, 6.03, 22.6], [-2.21, 11.03, 7.27], [-4.42, 8.83, 7.25], [-4.41, 8.83, 10.37], [-2.2, 11.03, 10.37], [-2.21, 11.03, 13.49], [-4.41, 8.83, 13.49], [-4.41, 8.83, 16.61], [-2.21, 11.03, 16.61], [-2.19, 11.02, 19.66], [-4.31, 8.8, 19.69], [-4.38, 8.5, 22.82], [-2.24, 11.77, 24.71], [-6.62, 6.62, 7.27], [-0.0, 0.0, 7.25], [-8.82, 4.42, 10.37], [-6.62, 6.62, 10.37], [-6.62, 6.62, 13.49], [0.0, 0.0, 13.49], [0.0, 0.0, 16.61], [-6.62, 6.62, 16.61], [-6.52, 6.55, 19.83], [0.0, 0.01, 19.82], [-4.39, 13.25, 22.98], [-6.62, 6.42, 22.95], [2.21, 6.62, 7.27], [-0.0, 4.41, 7.25], [0.01, 4.42, 10.37], [2.21, 6.62, 10.37], [2.21, 6.62, 13.49], [0.0, 4.41, 13.49], [0.0, 4.41, 16.61], [2.21, 6.62, 16.61], [2.22, 6.56, 19.69], [0.07, 4.31, 19.79], [0.36, 4.46, 23.21], [2.63, 6.54, 22.62], [-2.21, 2.21, 7.27], [-0.0, 8.83, 7.25], [0.01, 8.83, 10.37], [-2.2, 2.21, 10.37], [-2.21, 2.21, 13.49], [0.0, 8.83, 13.49], [0.0, 8.83, 16.61], [-2.21, 2.21, 16.61], [-2.22, 2.22, 19.7], [-0.01, 8.81, 19.97], [-0.09, 7.92, 23.24], [-2.54, 1.34, 24.45], [3.16, 7.71, 43.14], [4.11, 8.52, 42.29], [-3.22, 12.53, 41.91], [1.54, 5.44, 41.46], [0.15, 5.93, 40.79], [-4.15, 9.62, 40.19], [2.04, 9.28, 39.62], [0.99, 8.22, 38.99], [1.74, 7.13, 38.07], [-4.47, 11.29, 38.13], [3.08, 7.0, 37.17], [3.17, 8.33, 36.26], [-5.84, 10.07, 36.26], [-0.23, 0.38, 35.36], [-3.77, 12.6, 34.45], [1.1, 5.8, 34.45], [-0.23, 5.89, 33.55], [-4.56, 9.43, 32.64], [1.88, 8.97, 32.64], [0.87, 8.1, 31.74], [1.74, 7.13, 30.81], [-4.42, 11.36, 30.9], [3.09, 6.88, 29.97], [3.23, 8.01, 28.84], [-5.83, 9.83, 29.33], [-0.51, 0.36, 27.98], [-4.08, 13.0, 26.72], [1.09, 6.05, 27.63], [0.16, 6.72, 26.47], [0.65, 8.34, 26.52], [0.95, 3.3, 43.14], [1.9, 4.11, 42.29], [-5.42, 8.12, 41.91], [-0.66, 1.03, 41.46], [-2.06, 1.51, 40.79], [-6.36, 5.21, 40.19], [-0.17, 4.86, 39.62], [-1.21, 3.81, 38.99], [-0.46, 2.72, 38.07], [-6.68, 6.88, 38.13], [0.87, 2.58, 37.17], [0.96, 3.92, 36.26], [-8.05, 5.66, 36.26], [1.97, 4.79, 35.36], [-5.98, 8.19, 34.45], [-1.11, 1.39, 34.45], [-2.44, 1.48, 33.55], [-6.76, 5.02, 32.64], [-0.32, 4.56, 32.64], [-1.34, 3.69, 31.74], [-0.44, 2.72, 30.81], [-6.67, 6.78, 30.74], [0.83, 2.52, 29.83], [1.05, 3.73, 28.79], [0.48, 1.22, 28.91], [2.02, 4.85, 28.15], [-5.84, 8.68, 26.99], [-1.73, 1.18, 27.31], [1.35, 9.75, 26.44], [0.26, 6.16, 25.03], [-1.25, 9.92, 43.14], [-0.3, 10.73, 42.29], [1.19, 10.32, 41.91], [-2.87, 7.65, 41.46], [-4.26, 8.13, 40.79], [0.26, 7.41, 40.19], [-2.38, 11.48, 39.62], [-3.42, 10.43, 38.99], [-2.67, 9.34, 38.07], [-0.06, 9.08, 38.13], [-1.34, 9.2, 37.17], [-1.25, 10.54, 36.26], [-1.43, 7.87, 36.26], [-4.65, 2.58, 35.36], [0.64, 10.4, 34.45], [-3.31, 8.01, 34.45], [-4.65, 8.1, 33.55], [-0.14, 7.23, 32.64], [-2.53, 11.18, 32.64], [-3.54, 10.31, 31.74], [-2.68, 9.35, 30.79], [-0.03, 9.12, 30.89], [-1.36, 8.94, 29.99], [-1.13, 9.87, 28.7], [-1.54, 7.4, 29.54], [-0.55, 11.25, 28.12], [-4.1, 2.12, 26.78], [-3.47, 8.06, 27.9], [-4.23, 8.79, 26.64], [-3.8, 10.39, 26.87], [-3.46, 5.51, 43.14], [-2.51, 6.32, 42.29], [-1.01, 5.91, 41.91], [-5.08, 3.24, 41.46], [-6.47, 3.72, 40.79], [-1.94, 3.0, 40.19], [-4.58, 7.07, 39.62], [-5.63, 6.01, 38.99], [-4.88, 4.93, 38.07], [-2.26, 4.67, 38.13], [-3.54, 4.79, 37.17], [-3.45, 6.12, 36.26], [-3.63, 3.46, 36.26], [-2.44, 7.0, 35.36], [-1.57, 5.98, 34.45], [-5.52, 3.6, 34.45], [-6.85, 3.69, 33.55], [-2.35, 2.81, 32.64], [-4.74, 6.76, 32.64], [-5.75, 5.89, 31.74], [-4.84, 4.97, 30.78], [-2.26, 4.57, 30.76], [-3.59, 4.59, 29.85], [-3.27, 5.59, 28.62], [-4.01, 3.17, 29.18], [-2.4, 6.92, 28.24], [-1.39, 6.64, 27.03], [-6.24, 3.29, 27.63], [-3.06, 11.76, 26.63], [-3.88, 8.2, 25.25]], "largest_force_eV_per_A": 0.047}, "notes_on_the_results": {"warnings": ["SiO₂'s bare levels, and so the dipole, are those of its partly filled plane, and may be far from a real surface's. So may the line-up, where the crystals hardly bond.", "The joined cell has rearranged, moving an atom of K in KCl by 2.5 Å and an atom of O in SiO₂ by 2.1 Å, and another search could end elsewhere.", "The crystals have begun to react or mix, and the values include that. These atoms have lost at least half of their shortest bonds to their own crystal, and are bonded to the other: 2 Cl of KCl (from K to Si).", "Alone, the slab of SiO₂ has rearranged, moving an atom of O by 2.5 Å. Its bare levels are that slab's, and the work is measured against it.", "The joined cell is the search's own, and wasn't started again from the lower bare film, so it may not be the lowest. A lower one would have a higher work, and could have another line-up and dipole.", "The comparison with measurements had each search's own bare slabs and joined cell, so it doesn't test a work that is found this way."], "why_null": "Values of valence_offset_eV, conduction_offset_eV, work_of_separation_J_per_m2, interface_dipole_eV and alignment that aren't known to be sound are left out."}, "run_times": ["structure search with the learned potential PET-MAD and D3 (180 atoms): 912 s on 16 vCPUs (AMD EPYC).", "r²SCAN+rVV10 potentials and edges of a bulk crystal in our DFT code, 2 runs (2 to 6 atoms): 6 to 8 s each on 16 vCPUs (AMD EPYC).", "HSE06 band edges of a bulk crystal in our DFT code, 2 runs (2 to 6 atoms): 7 to 8 s each on 16 vCPUs (AMD EPYC).", "r²SCAN+rVV10 relaxation of a slab in our DFT code, 3 runs (60 to 180 atoms): 21 to 296 s each on 16 vCPUs (AMD EPYC, Intel Xeon).", "r²SCAN+rVV10 single point of a slab in our DFT code, 3 runs (60 to 180 atoms): 27 to 107 s each on 16 vCPUs (Intel Xeon).", "r²SCAN+rVV10 relaxation of the film that starts from the table's slab in our DFT code (120 atoms): 269 s on 16 vCPUs (Intel Xeon).", "r²SCAN+rVV10 single point of the film that starts from the table's slab in our DFT code (120 atoms): 33 s on 16 vCPUs (Intel Xeon).", "HSE06 band edges of KCl, at listed points and over the zone, in our DFT code (2 atoms): 8 s on 16 vCPUs (AMD EPYC).", "HSE06 band edges of SiO₂, at listed points and over the zone, in our DFT code (6 atoms): 9 s on 16 vCPUs (AMD EPYC)."]}